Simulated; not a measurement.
{"what": "One Ar atom of 50 eV hits Si(100)-(2×1), with one Br on each dimer atom, at 55° from the normal, as an ion from a plasma would", "aimed_at": "point 2 of an evenly scattered sequence, travelling at 36° from the x axis", "series": "Other records change one of the energy, the projectile, the angle, the aim and the surface.", "method": "Born–Oppenheimer dynamics on r²SCAN forces from plane-wave PAW DFT in VASP, at a cutoff of 400 eV, with the PAW files Si_GW, H_GW, Br_GW and Ar_GW, the Γ point, Gaussian smearing of 0.08 eV and no dipole correction. Our script moved the atoms by velocity Verlet, with a varying time step. The slab was relaxed in r²SCAN, to forces of 0.04 eV/Å, and starts at rest, with no thermal or zero-point motion. The Ar arrives as a neutral atom with 50 eV far from the surface, and stands for an ion that has been neutralised on its way in. The atoms at the slab's back are on weak springs, with friction and a mass of at least 16 daltons, so that they take up the shock as a deep solid would. Atoms over 6.1 Å to the side of the first contact have a weaker friction, which takes up what would have spread sideways, unless the projectile has touched them or they're off their sites. Spin-polarised states are tried as atoms come loose. They're also tried every 70 steps while a bond is broken. If a trial's state is lower, and the atom or group that gains the moment is loose, that gets the difference back as motion, having been pulled back by too high a state. Otherwise the difference is lost. Whatever comes clear of the slab is taken out of the cell, and its energy is corrected for the rest of its way by calculating it and the slab apart. The run ends 60 fs after the last atom had 1 eV or was on its way out, or at a limit of time or steps. It goes on for up to 510 fs after the hardest collision while a halogen, or a projectile heavier than He, is driven in and most of the energy is potential, since it may then rebound. If a bond has changed, an atom other than H is over 2 Å from its place, or the slab has gained or lost an atom, it's then relaxed with its back held, which is a sudden quench. Any fall to another spin state that VASP made by itself, between trials, counts in the total's error.", "surface": "The slab was cut from the bulk crystal, with 7 atomic layers and an H-capped back. The lowest 2 layers and their H are held. For this impact it was repeated sideways, to 2 times the area and thickened by 2.7 Å of its crystal. The cell is Si₁₄₄Br₁₆H₃₂, over 236 Å², and 13.7 Å thick. Here only 64 atoms count as its back, and the rest are free.", "known_errors": "This is one trajectory, and no yield or mean. The first collision changes smoothly with the aim and the energy, but what leaves and what damage stays can change wholly with a shift of a few tenths of an Å, as a real surface's vibrations would bring. The surface is undamaged, where one under a plasma is soon disordered. The electrons stay in their ground state, so an ion's neutralisation energy and any heating of the electrons are left out. Along the part of its path that lies no more than 1 Å outside the slab, Lindhard and Scharff's formula puts the projectile's loss to them at 8.0 eV (16% of its energy), which is only a rough guide for so slow an atom. The usual cells' sizes and frictions were tested with the learned potential NEP89 and a ZBL repulsion, on 780 impacts of Ar at 25 to 75 eV on 13 surfaces, against cells of about 800 to 1,500 atoms, which for the amorphous ones were wider but no deeper. The projectile's fate was the same in 97%, and the energy that it kept differed by a mean 0.4% of the impact's. Where either cell lost an atom off its top, both lost as many in about 70%. The counts of broken bonds differed by 28% of their mean. This sort of impact hasn't been checked against measurements.", "depths": "Depths count down from the host's top, which is the highest atom of its own elements in the slab at rest, outside any loose molecule, and are negative above that. Bonds are judged by distance.", "first_atoms_near_the_line_of_flight_in_r²SCAN": [{"atom": "Br", "depth_Å": -2.1, "off_the_line_by_Å": 1.8, "bonded_to": "1 Si", "its_shortest_bond_Å": 2.22, "Bader_charge_e": -0.65}, {"atom": "Br", "depth_Å": -2.1, "off_the_line_by_Å": 1.84, "bonded_to": "1 Si", "its_shortest_bond_Å": 2.22, "Bader_charge_e": -0.65}, {"atom": "Si", "depth_Å": 0.01, "off_the_line_by_Å": 1.79, "bonded_to": "3 Si and 1 Br", "its_shortest_bond_Å": 2.22, "Bader_charge_e": 0.57}, {"atom": "Si", "depth_Å": 1.21, "off_the_line_by_Å": 0.87, "bonded_to": "4 Si", "its_shortest_bond_Å": 2.35}], "outcome_in_r²SCAN": "The Ar is reflected, and keeps 13.93 eV (27.9% of its energy). Nothing else leaves within 698 fs. No bond is left broken or new.", "the_trajectory_in_r²SCAN": {"fs": 698, "steps": 369, "the_projectile's_greatest_depth_Å": 1.29, "its_closest_approaches_Å": {"Br": 1.94, "Si": 1.52}, "falls_to_a_lower_electronic_state": ["0.14 eV at 231 fs"], "what_came_clear": [{"what": "Ar", "through": "the top", "clear_after_fs": 305, "kinetic_energy_far_away_eV": 13.93, "degrees_from_the_normal": 58, "turned_by_degrees": 67, "cost_of_the_rest_of_its_way_when_taken_out_eV": 0.01}], "greatest_kinetic_energy_of_one_of_the_slab's_atoms_eV": {"Si": {"in_the_trajectory": 12.08, "from_a_head-on_collision_of_two_free_atoms": 48.48}, "Br": {"in_the_trajectory": 2.68, "from_a_head-on_collision_of_two_free_atoms": 44.44}}, "where_the_energy_is_at_the_end_eV": {"the_motion_of_all_that_left": 13.93, "the_motion_of_all_that_stayed": 8.59, "potential_energy": 7.69, "taken_up_by_friction": 19.62, "lost_in_changes_of_electronic_state": 0.14, "lost_by_the_total's_error": 0.02}, "some_steps": {"columns": ["fs", "the projectile's depth, Å", "its kinetic energy, eV", "its nearest atom, Å", "the slab's kinetic energy, eV", "the potential energy, eV"], "rows": [[0.8, -5.67, 50.02, "Br 3.91", 0.0, -0.02], [5.0, -5.3, 50.03, "Br 3.68", 0.0, -0.03], [9.2, -4.93, 50.04, "Br 3.55", 0.0, -0.03], [13.4, -4.56, 50.05, "Br 3.54", 0.0, -0.02], [17.6, -4.18, 49.93, "Br 3.20", 0.0, 0.1], [21.8, -3.81, 49.21, "Br 2.71", 0.0, 0.8], [26.0, -3.45, 46.81, "Br 2.28", 0.04, 3.14], [30.4, -3.1, 42.75, "Br 1.99", 0.3, 6.95], [77.1, -0.14, 38.77, "Si 2.25", 6.45, 4.72], [104.2, 1.27, 18.69, "Si 1.52", 8.87, 22.37], [133.9, 0.58, 13.17, "Si 2.82", 20.01, 16.3], [224.8, -2.8, 13.81, "Br 3.73", 7.74, 25.49], [304.5, -6.05, 13.95, "Br 4.29", 13.55, 16.51], [345.1, null, null, null, 13.0, 15.06], [680.4, null, null, null, 6.95, 9.83]]}}, "the_hardest_collision": {"about": "The step with the greatest force on the projectile, before anything had left. Its potential energy counts from the slab at rest and the projectile far away, and is a single point in each method on r²SCAN's structures. ", "fs": 104.2, "depth_Å": 1.27, "nearest_atom": "Si", "distance_Å": 1.52, "r²SCAN_force_eV_per_Å": 39.8, "the_projectile's_kinetic_energy_eV": 18.69, "potential_energy_eV": {"r²SCAN": 22.37, "r²SCAN+rVV10": 22.12, "PBEsol": 20.68, "RPBE": 23.03, "HSE06": 22.48}, "the_methods'_spread": "2.35 eV, which is 5% of the impact's energy"}, "starting_structure": {"about": "36 atoms at and beneath the first contact, relaxed in r²SCAN. All places are in Cartesian Å, with x and y from the aim, and z from the host's top. The line of flight crosses x = y = 0 at z = 4.09.", "cell": [[10.872, 10.872, 0.0], [-10.872, 10.872, 0.0], [0.0, 0.0, 27.7]], "r²SCAN_gap_on_these_k-points_eV": 1.2, "atoms": ["Br 2.33 -0.37 2.10", "Br -0.37 2.34 2.10", "Br -0.39 -3.08 2.10", "Br -3.09 -0.38 2.10", "Br 5.05 2.35 2.10", "Br 2.35 5.06 2.10", "Si 2.84 -0.88 -0.01", "Si -0.88 2.85 0.00", "Si 0.12 -3.59 -0.01", "Si -3.60 0.13 0.00", "Si 4.55 -2.58 0.00", "Si -2.59 4.56 -0.01", "Si 5.56 1.84 -0.01", "Si 1.83 5.57 0.00", "Si 1.83 -5.30 0.00", "Si -5.31 1.84 -0.01", "Si -1.81 1.05 -1.20", "Si 0.91 3.77 -1.20", "Si -4.52 -1.66 -1.20", "Si 3.63 -4.38 -1.20", "Si 1.05 -1.80 -1.21", "Si 3.76 0.92 -1.21", "Si -1.67 -4.52 -1.21", "Si -0.38 -0.37 -2.45", "Si 2.34 2.35 -2.45", "Si -3.10 -3.09 -2.45", "Si 2.34 -3.09 -2.69", "Si -3.09 2.34 -2.69", "Si 5.06 -0.38 -2.69", "Si -0.38 5.06 -2.69", "Si 0.98 0.99 -3.84", "Si -1.74 -1.73 -3.84", "Si 3.70 -1.73 -4.02", "Si -1.74 3.70 -4.02", "Si 2.31 -0.35 -5.29", "Si -0.35 2.31 -5.29"]}, "run_times": ["r²SCAN relaxation in VASP (192 atoms): 1,240 s on 32 vCPUs (AMD EPYC).", "single points of a free atom or molecule in VASP, in several spin states (r²SCAN) (1 atoms): 32 s on 16 vCPUs (AMD EPYC).", "a leg of a r²SCAN trajectory in VASP, 8 runs (193 atoms): 5,060 to 7,710 s each on 32 vCPUs (AMD EPYC, Intel Xeon).", "single points in VASP (r²SCAN, r²SCAN+rVV10, PBEsol, RPBE), 2 runs (192 to 193 atoms): 563 to 840 s each on 32 vCPUs (AMD EPYC).", "single points of a free atom or molecule in VASP, in several spin states (r²SCAN, r²SCAN+rVV10, PBEsol, RPBE) (1 atoms): 54 s on 16 vCPUs (AMD EPYC).", "r²SCAN single point in VASP, with Bader's charges by critic2 (192 atoms): 284 s on 32 vCPUs (AMD EPYC).", "single points in VASP (r²SCAN, HSE06), 2 runs (192 to 193 atoms): 2,211 to 2,509 s each on 32 vCPUs (AMD EPYC).", "single points of a free atom or molecule in VASP, in several spin states (r²SCAN, HSE06) (1 atoms): 52 s on 16 vCPUs (AMD EPYC)."]}